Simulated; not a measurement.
{"reaction": "W(CH3)6 + SiH4 → W(SiH3)(CH3)5 + CH4", "what": "Silylation in the gas: the SiH3 of SiH4 takes the place of CH3 on W, and that leaves with its H.", "about": "One reaction of two uncharged molecules in the gas. The first is a precursor for atomic layer or chemical vapour deposition, a fragment of one or the product of its earlier exchanges, and the other a co-reactant, etchant, by-product or radical that it may meet. Such reactions run where doses overlap, and are only analogues of those on a surface. The reaction was listed by rule, so the same pair may react faster in another way, and its molecules may never have been made. Each is taken as a monomer, though some, such as BH3 and many of Al's, dimerise. Formulas show which atoms are joined, and no multiple bonds.", "method": {"program": "PySCF 2.15.1, in Gaussian basis sets with density fitting. Elements beyond Kr have scalar-relativistic core potentials, and lighter ones no relativity.", "search": "The learned potential OrbMol-v2 searched each molecule's shapes, conformers and spins. It sought the path from random guesses with the bonds half made, and by drawing the free molecules together, and followed each saddle down on both sides. Isomers of one complex are taken to interconvert freely.", "structures": "The lowest few forms of each molecule and the lowest path's saddles were relaxed in ωB97X-D3(BJ), in def2-TZVP with def2-SVP on C and H. So were that path's intermediates, and the reactants' complex and the deepest one where the potential binds them by over 34 kJ/mol, in one whole spin. That functional also gave the harmonic vibrations (by finite differences), the dipoles, the Mayer bond orders and the Hirshfeld charges, whose free atoms are spherical, spin-restricted Hartree–Fock ones.", "energies": "Single points on those structures in def2-TZVPD, with no counterpoise correction. ωB97M-V is the main method, and each molecule has the spin that is lowest in it. Open shells are unrestricted, and so is a singlet saddle, pair's complex or molecule with a partly filled d shell, where ωB97X-D3(BJ) finds that lower. Those states were tested for stability only in that functional, from which the others start. The d⁰ molecules of Cr, Ru and Os were tested too, unless a doubt says otherwise, but are taken as open shells only where all four functionals prefer that by 8 kJ/mol or more, since exact exchange favours it. Other singlet molecules are restricted and untested. r²SCAN has no exact exchange, and usually puts barriers too low. Spin–orbit coupling is left out, but for the levels of free O, OH and halogen atoms, which are from separate first-order PBE0 runs in our DFT code.", "CCSD(T)": "On restricted Hartree–Fock orbitals with a frozen core, in def2-TZVPP, plus MP2's change on going to def2-QZVPP. It isn't extrapolated to a complete basis. Transition metals' outer s and p shells, and the d shells of Ga to Br and In to I, are correlated in these valence bases with no counterpoise correction, which overbinds their saddles and complexes (by up to 26 kJ/mol, or 39%, in a few tests in MP2).", "thermal_terms": "Ideal gases at 1 bar, of rigid rotors with unscaled harmonic vibrations, each in one conformer. The entropy of modes under about 100 cm⁻¹ is damped by Grimme's formula. All the methods share these terms.", "rates": "Transition-state theory from the free reactants over each saddle, with Eckart's tunnelling. That is in series with their meeting, as hard spheres 5 Å across, and with the products' parting, by detailed balance with such a meeting (or for a single product, with its falling apart at kT/h). They're forward rates, in the limit of high pressure, with any complex in a steady state. An error of 10 kJ/mol changes one eightfold at 300 °C. The shared entropies' error can be tenfold too, and isn't in the spread."}, "known_errors": ["Against measurements on small molecules, ωB97M-V missed three of our five marks. Its reaction enthalpies are off by 7 kJ/mol on average (8%) in 27 cases with no transition metal, which passed, and by 20 (24%) in 14 with one, which missed. Its 16 rates of abstraction are off threefold on average, which passed. Its 12 other rates are off twentyfold, and their changes between like cases by 106%, which missed. The worst are its only two of transition metals: Ti(NMe2)4 with NH3 is ten million times too slow, for no known reason, and Fe(CO)4 with H2, which changes spin, 20,000 times too fast. Its 20 activation energies are off by 7 kJ/mol (42%), which missed. In that order CCSD(T), which lacks that Ti case, is off by 6%, 16%, elevenfold, eightfold and 21%. Four more cases have no calculated rate. Nearly all the rates are of silanes and germanes, and none is of Mo, W, Ru, Rh or Ir, nor of an exchange between centres, a silylation, an addition to an oxo or a transfer of O.", "In 47 random cases with a rate, most of them small, a separate search from other random starts gave one over ten times higher in 1 (2%), by 300,000 times, and over ten times lower in 2.", "DFT refines only the potential's lowest saddle for a stage, unless that fails. "], "molecules": {"W(CH3)6": {"spin": "singlet", "reacting_bonds": ["W–C 2.13 Å, order 1.09"], "charges_e": ["W +0.64"], "dipole_D": 1.19, "symmetry_number": 3}, "SiH4": {"spin": "singlet", "reacting_bonds": ["H–Si 1.48 Å, order 0.96"], "dipole_D": 0.0, "symmetry_number": 12}, "W(SiH3)(CH3)5": {"spin": "singlet", "reacting_bonds": ["W–Si 2.51 Å, order 0.98"], "charges_e": ["W +0.53"], "dipole_D": 2.54, "symmetry_number": 1}, "CH4": {"spin": "singlet", "reacting_bonds": ["H–C 1.10 Å, order 1.00"], "dipole_D": 0.0, "symmetry_number": 12}}, "reaction_enthalpy_at_298_K_kJ_mol": {"ωB97M-V": -59.2, "PW6B95-D3(BJ)": -67.6, "PBE0-D3(BJ)": -70.2, "r²SCAN-D4": -58.7, "CCSD(T)": -55.2, "range": "15.0 kJ/mol, 24% of their mean size", "signs": "agree"}, "of_which_zero_point_kJ_mol": 6.2, "reaction_entropy_at_298_K_J_mol_K": 5.0, "ωB97M-V_reaction_free_energy_at_1_bar_kJ_mol": {"100 °C": -61.1, "200 °C": -61.6, "300 °C": -62.0, "400 °C": -62.4}, "paths": [{"whole_spin": "singlet", "tries": 128, "path": "The lowest found. A lower one may exist.", "stages": [{"saddle_between": "the reactants' complex and the products' complex, by descents on the potential, whose saddle is like this one", "imaginary_mode_cm-1": "744i", "enthalpy_over_the_free_reactants_at_298_K_kJ_mol": {"ωB97M-V": 50.6, "PW6B95-D3(BJ)": 46.1, "PBE0-D3(BJ)": 41.2, "r²SCAN-D4": 54.1, "range": "12.9 kJ/mol, 27% of their mean size", "signs": "agree"}, "of_which_zero_point_kJ_mol": 14.9, "entropy_at_298_K_J_mol_K": -175.4, "parting": ["W–C 2.33 Å, order 0.80", "H–Si 1.70 Å, order 0.35"], "forming": ["W–Si 2.69 Å, order 0.59", "H–C 1.56 Å, order 0.27"], "other_bonds_between_the_two": ["W–H 1.79 Å, order 0.33", "C–Si 2.71 Å, order 0.14"], "charge_on_the_first_reactants_atoms_e": -0.02, "structure_Å": "W 0.00 0.00 0.00; C 0.37 -2.13 -0.17; H 0.18 -2.46 -1.20; H 1.40 -2.42 0.10; H -0.31 -2.70 0.49; C -1.37 1.10 1.35; H -2.12 1.71 0.83; H -0.91 1.70 2.15; H -1.91 0.26 1.84; C 0.83 -0.36 1.98; H 0.91 0.43 2.73; H 1.80 -0.87 1.87; H 0.11 -1.11 2.37; C 1.71 0.16 -1.31; H 2.10 1.14 -1.64; H 2.53 -0.42 -0.87; H 1.38 -0.38 -2.22; C -1.94 -0.56 -0.73; H -2.70 0.22 -0.85; H -1.76 -1.03 -1.71; H -2.34 -1.34 -0.05; C -0.58 1.70 -1.48; H -0.70 1.04 -2.34; H 0.14 2.49 -1.78; H -1.54 2.17 -1.23; Si 1.60 1.98 0.87; H 2.87 1.26 1.10; H 1.93 3.09 -0.08; H 1.14 2.62 2.13; H 0.26 1.77 -0.15"}]}], "rates": {"°C": [100, 200, 300, 400], "log10_rate_constant_cm3_per_molecule_and_s": {"ωB97M-V": [-22.4, -20.8, -19.6, -18.8], "PW6B95-D3(BJ)": [-21.8, -20.3, -19.2, -18.4], "PBE0-D3(BJ)": [-21.1, -19.7, -18.8, -18.0], "r²SCAN-D4": [-22.9, -21.1, -19.9, -19.0], "range": [1.8, 1.4, 1.1, 1.0]}, "ωB97M-V_log10_chance_per_collision": [-13.1, -11.4, -10.3, -9.5], "ωB97M-V_limited_at_300_°C_by": "a saddle", "ωB97M-V_tunnelling_factor_at_the_highest_saddle": [1.4, 1.3, 1.2, 1.1]}, "run_times": ["search over shapes, conformers and spins, with the learned potential OrbMol-v2, 2 runs (25 atoms): 59 to 63 s each on 16 vCPUs (Intel Xeon).", "ωB97X-D3(BJ) relaxations and vibrations, and single points in four functionals, in PySCF, 2 runs (25 atoms): 1,721 to 2,632 s each on 8 vCPUs (AMD EPYC).", "search over shapes, conformers and spins, with the learned potential OrbMol-v2, 2 runs (5 atoms): 9 to 13 s each on 4 vCPUs (Intel Xeon).", "ωB97X-D3(BJ) relaxations and vibrations, and single points in four functionals, in PySCF, 2 runs (5 atoms): 15 to 24 s each on 4 vCPUs (AMD EPYC).", "search for a reaction's path, with the learned potential OrbMol-v2, 2 runs (30 atoms): 1,437 to 1,469 s each on 16 vCPUs (AMD EPYC).", "ωB97X-D3(BJ) saddle search and vibrations, and single points in four functionals, in PySCF (30 atoms): 2,931 s on 8 vCPUs (AMD EPYC).", "CCSD(T) in a triple-zeta basis, and MP2 in that and a quadruple-zeta one, in PySCF, 2 runs (25 atoms): 7,161 to 8,528 s each on 32 vCPUs (AMD EPYC, Intel Xeon).", "CCSD(T) in a triple-zeta basis, and MP2 in that and a quadruple-zeta one, in PySCF, 2 runs (5 atoms): 7 to 38 s each on 4 vCPUs (AMD EPYC)."]}